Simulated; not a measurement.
{"property": "nucleation of a metal on a surface: a small cluster, flat against heaped", "metal": "Zn", "atoms": 6, "substrate": "monolayer WSe₂", "series": ["Zn clusters on monolayer WSe₂, by the number of atoms", "Clusters of 6 atoms on monolayer WSe₂, by the metal", "Clusters of 6 Zn atoms, by the substrate"], "slab": "It's one free-standing layer. Its cell has 48 atoms.", "method": "Plane-wave PAW DFT, with a dipole correction, a 2×2 k-mesh and 0.03 eV of Gaussian smearing, from which the energies are extrapolated to none. r²SCAN+rVV10 (cutoff 450 eV) chose the structures. PBEsol (420 eV) and rev-vdW-DF2 (420 eV) relaxed those again wherever they give a value, with no wider search. Each of these has its own lattice constant. HSE06+D3(BJ) (420 eV) gives single points on r²SCAN+rVV10's structures. In the DFT code each final energy had a search for lower electronic states with collinear spins, which doesn't try every magnetic order. There is no spin–orbit, zero-point or thermal term, and no vibrations were calculated. The free atom is in each method's lowest state, which needn't be the real atom's.", "search": "The learned potentials PET-MAD-S v1.6.0 and PET-OMat-S v1.0.0 (with D3) and a third one relaxed 510 random, grown and altered starts, and any that split or came within 4.3 Å of its periodic image was dropped. r²SCAN+rVV10 at 450 eV on a 1×1 k-mesh shifted off Γ began to relax 20 of their low structures, and went on with 8, of which 3 had the full settings. A potential also chose some of the relaxations' steps, but every structure here ends on DFT's own forces (at most 0.06 eV/Å, or 0.08 in the other relaxed methods).", "definitions": "A cluster is heaped if an atom sits on top of others, or stands over 1.2 Å above one and clearly further from the slab, so an upright one counts. Any other is called flat, and can be tilted, puckered or even three-dimensional. Either may be a saddle. One under which a bond of the slab has parted counts apart, as reacted. Reactions, alloying and defects weren't searched for. But for their difference, the energies are of the lower of flat and heaped, and a positive binding is a gain.", "known_errors": "This method missed our own marks against measurements. In r²SCAN+rVV10, dimers' binding on metals had a median error of 47% (0.09 eV; always guessing the measured median gives 34%), too strong in 6 of 14, with the right sign in 10 of 11 changes over 0.1 eV. Lone atoms' binding, nearly all on metals, had a median error of 26% (0.53 eV; always guessing the measured median gives 15%), too strong in 21 of 26, with the right sign in 48 of 62 changes over 0.1 eV. Whether the flat cluster of six is the lower gave the observed wetting in 50 of 59 pairs, and wrongly said 'wets' in 9 and 'does not wet' in 0, while guessing that metals alone are wetted gets 50. No nitride, silica or passivated face was among these. A search of twice the effort from another seed, on 25 random pairs of this sort, ended over 0.1 eV lower for 8 of 129 structures and as much higher for 1 (by at most 1.2 eV, or 11% of that one's binding against free atoms). It found 6 forms that the first hadn't, and missed 3. With a denser mesh (and a metal one layer thicker) or a wider sheet, the binding per atom of 12 clusters of four against free atoms moved by at most 0.09 eV (2%). Heaped less flat moved by at most 0.11 eV (10% of its mean size), but for one case whose new search missed the lowest heap, by 2.0 eV.", "doubts": ["Some of these results are doubtful; see the notes after them."], "energies_eV": {"heaped less flat, for the whole cluster (positive if flat is lower)": {"r²SCAN+rVV10": 0.26, "PBEsol": 0.24, "rev-vdW-DF2": 0.17, "HSE06+D3(BJ)": 0.37}, "binding per atom, against lone adatoms": {"r²SCAN+rVV10": 0.41, "PBEsol": 0.42, "rev-vdW-DF2": 0.2, "HSE06+D3(BJ)": 0.16}, "binding of the last atom, against a lone adatom": {"r²SCAN+rVV10": 0.79, "PBEsol": 0.77, "rev-vdW-DF2": 0.44}, "energy per atom over the bulk metal": {"r²SCAN+rVV10": 1.1, "PBEsol": 1.02, "rev-vdW-DF2": 0.76}, "binding per atom, against free atoms": {"r²SCAN+rVV10": 0.59, "PBEsol": 0.56, "rev-vdW-DF2": 0.35, "HSE06+D3(BJ)": 0.59}, "binding against two clusters, of 4 and 2 atoms": {"r²SCAN+rVV10": 0.97, "PBEsol": 0.91, "rev-vdW-DF2": 0.52, "HSE06+D3(BJ)": 0.87}, "binding against two clusters, of 3 and 3 atoms": {"r²SCAN+rVV10": 0.92, "PBEsol": 0.84, "rev-vdW-DF2": 0.47}}, "agreement_on_the_sign": {"heaped less flat, for the whole cluster (positive if flat is lower)": "all 4 methods agree", "binding per atom, against lone adatoms": "all 4 methods agree"}, "structures_in_r²SCAN+rVV10": {"surface_cell_ang": [[13.2, 0.0], [6.6, 11.43]], "flat": {"shape": "planar", "raised_atoms": 0, "distances_between_neighbours_ang": [2.53, 2.53, 2.53, 2.53, 2.54, 2.54, 2.84, 2.85, 2.87], "each_atom's_nearest_in_the_slab_ang": ["Se 3.18, Se 3.18, Se 3.39", "Se 3.18, Se 3.18, Se 3.40", "Se 3.07", "Se 3.18, Se 3.18, Se 3.38", "Se 3.07", "Se 3.06"], "heights_over_the_clean_slab's_highest_atom_but_H_ang": [2.62, 2.61, 2.88, 2.61, 2.88, 2.86], "largest_move_of_a_slab_atom_but_H_ang": 0.04, "bader_charge_e": 0.35, "atoms'_Hirshfeld_moments_muB": [0.0, 0.0, 0.0, 0.0, 0.0, 0.0], "moment_of_the_cell_muB": 0.0, "highest_filled_and_lowest_empty_level_on_the_mesh_from_the_vacuum_eV": [-5.02, -3.53], "binding_within_the_cluster_lifted_off_and_frozen_eV": 1.71, "binding_of_that_frozen_cluster_to_the_slab_eV": 1.81, "distance_to_its_periodic_image_ang": 8.2, "atoms_from_its_middle_ang": ["Zn 1.43 -0.82 -0.13", "Zn 0.00 1.63 -0.13", "Zn -2.51 1.46 0.14", "Zn -1.44 -0.83 -0.13", "Zn 0.00 -2.90 0.14", "Zn 2.52 1.45 0.11"], "nearest_slab_atoms_ang": ["Se 1.63 0.94 -2.76", "Se 0.00 -1.89 -2.76", "Se -1.64 0.94 -2.76", "Se -3.30 -1.90 -2.74", "Se 3.29 -1.90 -2.74", "Se 0.00 3.80 -2.74"]}, "heaped": {"shape": "three-dimensional", "raised_atoms": 1, "distances_between_neighbours_ang": [2.56, 2.58, 2.59, 2.59, 2.61, 2.63, 2.66, 2.74, 2.77, 2.89], "each_atom's_nearest_in_the_slab_ang": ["Se 3.43", "Se 5.27", "Se 3.33", "Se 3.33", "Se 3.06, Se 3.52", "Se 3.10, Se 3.26, Se 3.43"], "heights_over_the_clean_slab's_highest_atom_but_H_ang": [3.0, 5.16, 3.06, 3.03, 2.75, 2.63], "largest_move_of_a_slab_atom_but_H_ang": 0.03, "bader_charge_e": 0.26, "atoms'_Hirshfeld_moments_muB": [0.0, 0.0, 0.0, 0.0, 0.0, 0.0], "moment_of_the_cell_muB": 0.0, "highest_filled_and_lowest_empty_level_on_the_mesh_from_the_vacuum_eV": [-4.83, -3.56], "binding_within_the_cluster_lifted_off_and_frozen_eV": 2.13, "binding_of_that_frozen_cluster_to_the_slab_eV": 1.14, "distance_to_its_periodic_image_ang": 8.1, "atoms_from_its_middle_ang": ["Zn -0.21 -1.05 -0.27", "Zn 0.96 -0.12 1.88", "Zn 2.39 -0.91 -0.21", "Zn 1.18 1.35 -0.24", "Zn -1.55 1.50 -0.52", "Zn -2.76 -0.77 -0.64"], "nearest_slab_atoms_ang": ["Se -1.46 0.19 -3.29", "Se -3.12 -2.67 -3.27", "Se 1.83 0.19 -3.30", "Se 0.18 -2.66 -3.27", "Se -4.76 0.19 -3.26", "Se -3.11 3.05 -3.27"]}}, "states_in_HSE06+D3(BJ)": {"flat": {"moment_of_the_cell_muB": 0.0, "highest_filled_and_lowest_empty_level_on_the_mesh_from_the_vacuum_eV": [-4.96, -3.22]}, "heaped": {"moment_of_the_cell_muB": 0.0, "highest_filled_and_lowest_empty_level_on_the_mesh_from_the_vacuum_eV": [-4.75, -3.27]}, "clean slab": {"band_edges_from_the_vacuum_on_a_3x3_mesh_through_Gamma_eV": [-5.48, -3.44]}, "D3's_part_of_heaped_less_flat_which_can_jump_with_coordination_eV": 0.32}, "lone_adatom": {"binding_against_the_free_atom_eV": {"r²SCAN+rVV10": 0.18, "PBEsol": 0.14, "rev-vdW-DF2": 0.15, "HSE06+D3(BJ)": 0.43}, "in_r²SCAN+rVV10": {"each_atom's_nearest_in_the_slab_ang": ["Se 3.43"], "heights_over_the_clean_slab's_highest_atom_but_H_ang": [2.86], "largest_move_of_a_slab_atom_but_H_ang": 0.01, "bader_charge_e": 0.05, "atoms'_Hirshfeld_moments_muB": [0.0], "moment_of_the_cell_muB": 0.0, "highest_filled_and_lowest_empty_level_on_the_mesh_from_the_vacuum_eV": [-5.57, -3.47]}}, "free_atom's_unpaired_electrons": {"r²SCAN+rVV10": 0.0, "PBEsol": 0.0, "rev-vdW-DF2": 0.0, "HSE06+D3(BJ)": 0.0}, "bulk_metal_cohesive_energy_eV": {"r²SCAN+rVV10": 1.69, "PBEsol": 1.58, "rev-vdW-DF2": 1.1}, "clean_slab_in_r²SCAN+rVV10": {"band_edges_from_the_vacuum_on_a_3x3_mesh_through_Gamma_eV": [-5.35, -3.64]}, "other_runs": "Those of the lone adatom, the clean slab and the other references are in this pair's record of two atoms, and each smaller cluster's in its own.", "notes_on_the_results": {"doubts": ["With 5 and 6 Zn a learned potential gave a lower structure that came too near its periodic image, such as an endless chain, so a larger cell may hold a lower and longer shape."]}, "run_times": ["relaxations with a learned potential, and not DFT, 5 runs (54 atoms): 1 to 11 s each on one shared H100.", "search for a cluster's structures on the learned potential PET-MAD-S v1.6.0 (54 atoms): 241 s on 8 vCPUs (Intel Xeon).", "search for a cluster's structures on the learned potential PET-OMat-S v1.0.0 (54 atoms): 134 s on 8 vCPUs (Intel Xeon).", "r²SCAN+rVV10 points of a first look at a cluster, in the DFT code, 9 runs (54 atoms): 106 to 136 s each on 8 vCPUs (AMD EPYC, AMD EPYC 9755).", "r²SCAN+rVV10 points of a first look at a cluster (first steps chosen on PET-MAD-S v1.6.0, corrected to them), in the DFT code, 4 runs (54 atoms): 120 to 144 s each on 8 vCPUs (AMD EPYC 9755).", "r²SCAN+rVV10 points of a first look at a cluster (first steps chosen on PET-OMat-S v1.0.0, corrected to them), in the DFT code, 7 runs (54 atoms): 115 to 702 s each on 8 vCPUs (AMD EPYC, AMD EPYC 9755, Intel Xeon).", "r²SCAN+rVV10 points that relax a cluster, in the DFT code, 7 runs (54 atoms): 98 to 364 s each on 8 vCPUs (AMD EPYC, Intel Xeon).", "r²SCAN+rVV10 points that relax a cluster (first steps chosen on PET-OMat-S v1.0.0, corrected to them), in the DFT code (54 atoms): 34 s on 8 vCPUs (AMD EPYC).", "r²SCAN+rVV10 points that relax a cluster, with the search for lower states, in the DFT code, 3 runs (54 atoms): 791 to 1,209 s each on 16 vCPUs (AMD EPYC, Intel Xeon).", "PBEsol points that relax a cluster, with the search for lower states, in the DFT code, 2 runs (54 atoms): 70 to 114 s each on 16 vCPUs (AMD EPYC, Intel Xeon).", "rev-vdW-DF2 points that relax a cluster, with the search for lower states, in the DFT code, 2 runs (54 atoms): 131 to 519 s each on 16 vCPUs (AMD EPYC, Intel Xeon).", "HSE06+D3(BJ) single point of a cluster on its slab, with the search for lower states, in the DFT code, 2 runs (54 atoms): 854 to 1,020 s each on 32 vCPUs (AMD EPYC, Intel Xeon).", "r²SCAN+rVV10 single points of a cluster lifted off its slab, with the search for lower states, in the DFT code, 2 runs (6 atoms): 50 to 53 s each on 8 vCPUs (AMD EPYC)."]}